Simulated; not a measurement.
{"material": "amorphous Si₆₂Y₂₇Ta₁₁ oxide", "family": "silicate, aluminate and oxynitride glasses", "design": {"Al": 0, "Mg": 0, "Sr": 0, "La": 0, "Y": 27, "Sc": 0, "Ta": 11, "Ti": 0, "nitrogen": 0}, "nominal_atomic_percent": {"Si": 21.23, "Y": 9.25, "Ta": 3.77, "O": 65.75}, "method": "One small cell of this glass, which a learned potential quenched from the melt. r²SCAN in the DFT code relaxed the atoms without spin, in a cell whose volume the potential had set, and HSE06 was run on the result. A gap lies between a cell's highest filled and lowest empty levels at Γ, so tail and defect states count. The formation energy is from the elements' crystals and O₂ and N₂ molecules, with no correction. The quench is many orders of magnitude faster than any real melt's, and the glass has no hydrogen or pores, so a deposited film may be denser or lighter. This composition may crystallise or unmix when it is really melted.", "check_against_measurements": "None of these values has been checked against measurements.", "atoms_in_the_cell": {"O": 52, "Si": 17, "Ta": 3, "Y": 7}, "shows_crystalline_order": false, "formation_energy_ev_per_atom": -3.125, "r2scan_gap_ev": 3.958, "hse06_gap_ev": 5.114, "relaxation": {"converged": true, "steps": 10, "energy_change_ev": -0.171, "largest_force_left_ev_per_angstrom": 0.024}, "structure_from_the_learned_potential": {"cubic_cell_side_angstrom": 10.419, "positions_angstrom": {"O": [[1.499, 0.883, 4.904], [2.976, 1.305, 7.126], [9.923, 0.564, 9.722], [8.568, 6.437, 1.557], [7.597, 2.531, 8.256], [3.959, 6.833, 8.766], [1.676, 5.634, 8.775], [5.932, 0.208, 3.968], [10.228, 5.35, 5.439], [10.128, 6.884, 8.003], [1.798, 8.084, 9.434], [5.76, 8.256, 4.721], [7.69, 10.216, 8.035], [6.371, 1.415, 6.364], [5.887, 5.423, 7.655], [1.039, 10.169, 1.178], [6.589, 7.661, 9.237], [3.585, 4.36, 1.404], [3.929, 9.262, 2.915], [9.727, 10.128, 3.892], [3.584, 9.912, 5.302], [8.826, 9.551, 1.518], [5.482, 3.033, 0.258], [3.197, 5.818, 6.485], [2.364, 7.181, 4.344], [6.35, 3.816, 5.46], [0.654, 2.498, 0.456], [6.161, 5.282, 1.395], [3.598, 4.095, 8.57], [4.831, 1.365, 8.946], [9.94, 8.171, 10.144], [7.833, 6.709, 7.104], [4.125, 2.031, 4.925], [8.406, 3.859, 1.151], [9.147, 1.349, 6.459], [4.587, 5.654, 4.3], [4.578, 0.518, 0.99], [0.319, 7.854, 2.19], [2.151, 4.552, 4.49], [3.931, 8.454, 0.436], [6.268, 8.944, 1.638], [5.584, 3.076, 2.822], [3.725, 9.484, 8.422], [0.041, 3.055, 4.139], [0.221, 8.398, 5.743], [7.737, 5.375, 9.59], [0.491, 5.945, 0.329], [7.982, 1.823, 4.037], [7.029, 0.944, 0.132], [8.289, 7.251, 4.655], [2.288, 1.005, 9.593], [0.26, 5.253, 2.802]], "Si": [[6.977, 6.33, 8.469], [0.58, 4.566, 4.233], [3.42, 0.631, 8.507], [3.102, 5.855, 4.825], [7.713, 1.187, 7.281], [10.271, 9.033, 1.086], [3.392, 8.202, 9.372], [7.681, 5.239, 0.818], [0.898, 0.941, 0.016], [0.6, 6.974, 9.345], [4.738, 9.363, 1.479], [10.187, 6.337, 1.753], [4.816, 9.473, 4.306], [5.135, 4.013, 1.565], [3.168, 5.587, 8.061], [3.003, 1.045, 5.517], [5.513, 1.435, 0.052]], "Ta": [[6.077, 2.236, 4.452], [9.558, 6.981, 6.142], [9.727, 1.399, 4.672]], "Y": [[8.692, 2.363, 10.153], [1.462, 9.037, 4.09], [6.311, 6.15, 5.385], [2.068, 4.112, 0.008], [5.528, 3.287, 7.59], [7.749, 9.275, 9.952], [7.692, 9.06, 3.384]]}}, "structure_relaxed_by_dft": {"cubic_cell_side_angstrom": 10.419, "positions_angstrom": {"O": [[1.474, 0.933, 4.971], [3.057, 1.309, 7.11], [9.865, 0.608, 9.679], [8.573, 6.456, 1.524], [7.529, 2.48, 8.228], [3.957, 6.834, 8.664], [1.672, 5.673, 8.777], [5.852, 0.224, 3.895], [10.301, 5.418, 5.473], [10.124, 6.921, 8.045], [1.827, 8.126, 9.429], [5.744, 8.271, 4.723], [7.645, 10.144, 7.986], [6.36, 1.372, 6.308], [5.906, 5.364, 7.688], [1.004, 10.231, 1.155], [6.66, 7.563, 9.295], [3.621, 4.39, 1.444], [3.924, 9.18, 2.875], [9.755, 10.144, 3.938], [3.542, 9.923, 5.229], [8.818, 9.595, 1.543], [5.51, 3.023, 0.287], [3.189, 5.646, 6.465], [2.351, 7.174, 4.441], [6.308, 3.804, 5.465], [0.692, 2.526, 0.354], [6.184, 5.299, 1.379], [3.576, 4.105, 8.636], [4.816, 1.371, 8.973], [9.965, 8.206, 10.189], [7.839, 6.639, 7.108], [4.107, 2.069, 4.912], [8.425, 3.845, 1.226], [9.105, 1.312, 6.457], [4.59, 5.683, 4.278], [4.588, 0.476, 0.987], [0.312, 7.906, 2.229], [2.159, 4.537, 4.391], [4.0, 8.4, 0.385], [6.296, 8.926, 1.624], [5.635, 3.12, 2.829], [3.788, 9.466, 8.381], [10.399, 3.109, 4.181], [0.203, 8.443, 5.83], [7.78, 5.254, 9.595], [0.529, 5.996, 0.363], [7.964, 1.769, 4.065], [7.034, 0.931, 0.105], [8.307, 7.311, 4.679], [2.247, 0.902, 9.532], [0.208, 5.325, 2.838]], "Si": [[7.015, 6.25, 8.493], [0.57, 4.601, 4.24], [3.437, 0.605, 8.503], [3.108, 5.815, 4.815], [7.656, 1.129, 7.277], [10.261, 9.081, 1.125], [3.43, 8.191, 9.324], [7.716, 5.213, 0.835], [0.854, 0.956, 10.365], [0.626, 7.021, 9.361], [4.758, 9.317, 1.463], [10.182, 6.399, 1.766], [4.79, 9.455, 4.259], [5.166, 4.035, 1.563], [3.147, 5.564, 8.05], [3.001, 1.061, 5.503], [5.519, 1.422, 0.069]], "Ta": [[6.057, 2.239, 4.446], [9.557, 7.014, 6.175], [9.714, 1.417, 4.707]], "Y": [[8.648, 2.41, 10.118], [1.442, 9.029, 4.178], [6.321, 6.179, 5.385], [2.094, 4.184, 0.038], [5.482, 3.259, 7.553], [7.773, 9.254, 9.934], [7.671, 9.134, 3.403]]}}, "run_times": ["a learned potential's quench at 7 K/ps in LAMMPS, 4 melts to a run, 4 runs (400 atoms): 3,804 to 3,851 s each on 4 vCPUs (AMD EPYC).", "a learned potential's quench of 6 small cells in LAMMPS (79 atoms): 240 s on 4 vCPUs (AMD EPYC).", "r²SCAN relaxation, 6 runs (76 to 79 atoms): 45 to 86 s each on 16 vCPUs (AMD EPYC, Intel Xeon).", "r²SCAN single point, 6 runs (76 to 79 atoms): 6 to 10 s each on 16 vCPUs (AMD EPYC, Intel Xeon).", "HSE06 single point, 6 runs (76 to 79 atoms): 13 to 40 s each on 16 vCPUs (AMD EPYC, Intel Xeon)."]}